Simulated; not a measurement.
{"material": "P2₁3 CoSi(100) on Pm-3m Mg₃NF₃(100)", "family": "metals on semiconductors and insulators", "design": {"substrate": "Mg3NF3", "film": "CoSi", "fit": 1}, "method": "One abrupt interface between two stoichiometric slabs in vacuum, at 0 K, with the film strained to the substrate. Indices are on the axes of each space group's standard setting. Each crystal was relaxed beforehand in r²SCAN+rVV10 in VASP. The learned potential PET-MAD ranked its faces and endings, and with D3 chose the arrangement, and but for magnetic metals and some other magnets set the film's thinning and inner displacements and each slab's far face, which DFT holds as they are. r²SCAN+rVV10 in our DFT code (PAW, 480 eV, dipole correction) relaxed up to 6 Å on each side of the interface, and the same atoms of each slab alone, for up to three pairs of endings. The values are those of the pair with the highest work of separation less the cost of its two cuts, which is the potential's less what the bare slabs gain in DFT. Band edges are those of the unstrained bulk crystals in HSE06, plus any spin–orbit shift from r²SCAN in VASP, lined up by the atoms' potentials in each slab's middle, and followed to the interface along any field there.", "check_against_measurements": {"summary": "The barriers were compared with published measurements on 249 pairs, whatever face was measured and with a pair's two barriers related by its measured gap, and were 0.45 eV off for electrons and 0.53 for holes (root mean square), with the largest misses on wide gaps. Their differences between two substrates under one metal beat predicting none, though for electrons only narrowly without the gaps of over 5 eV, but those between two metals on one substrate didn't: they were 0.44 eV off against 0.38, though 70% of those measured at 0.2 eV or more had the right sign. The works were compared with those of 62 pairs, mostly from liquid drops on ceramics or glass and then raised by 28% (the median by which the solid metals' calculated surface energies exceed their liquids' measured surface tensions), and were 0.76 J/m² too high on average, most of all on nitrides, SiC and diamond, and their differences were worse than predicting none (1.04 against 0.54 J/m²). The dipole is unchecked. Where two metals' barriers were calculated to differ by 0.65 eV or more, the measured difference was typically a third of that, so a ranking of metals is the calculation's, and may not hold in real contacts. The 25 electron barriers that were calculated at 0.6 eV or less, with 1.5 eV or more for holes, were 0.5 eV too low on average. About a fifth of the library was added after this comparison: most of its magnets, ordered alloys and semimetals, every crystal of over 24 atoms, and those with Pr, Nd or a noble gas. Eleven electron barriers with those metals, seven of them Cr's, were then 0.77 eV off, or 0.43 without Cr on BN, which was 2.2 eV too low. Three more were stopped unfinished.", "properties": {"electron barrier": {"bar": "missed, with an error in a change of substrate of 0.63 eV, against a bar of 0.40 and 1.31 for predicting no change", "least_change_taken_as_resolved": "0.65 eV"}, "hole barrier": {"bar": "missed, with an error in a change of substrate of 0.80 eV, against a bar of 0.40 and 1.71 for predicting no change", "least_change_taken_as_resolved": "0.8 eV"}}, "failed": {"a barrier's change between two metals on one substrate": "an error of 0.44 eV, against a bar of 0.40 and 0.38 for predicting no change", "work of separation": "an error in a change of 1.04 J/m², against a bar of 0.45 and 0.54 for predicting no change"}}, "known_limit": "Against measurements of liquid metals on crystals with a gap, this method's works of separation did worse than predicting no change. They are those of ideal, clean faces, and can be many times the measured ones, above all on diamond, SiC and nitrides.", "warnings": ["Nothing tests how far the two crystals would react in time, or whether this interface could be grown. Other faces, endings or oxygen contents can give very different values."], "substrate": {"formula": "Mg3NF3", "space_group": "Pm-3m", "lattice_lengths_A": [4.181, 4.181, 4.181], "face": "(100)", "cells_in_the_ending": 1, "outer_planes_before_relaxing": "Mg₂NF, MgF₂ at 2.1 Å", "on_the_relaxed_bare_face": "each element's outermost atom lies at a depth of 0.0 Å for F, 0.2 Å for Mg and 0.2 Å for N", "hse06_gap_eV": 5.48, "r2scan_rvv10_gap_without_spin_orbit_coupling_eV": 4.52, "spin_orbit_coupling_included": false, "bare_ionisation_energy_eV": 6.04, "bare_electron_affinity_eV": 0.56}, "film": {"formula": "CoSi", "space_group": "P2_13", "lattice_lengths_A": [4.376, 4.376, 4.376], "face": "(100)", "cells_in_the_ending": 1, "outer_planes_before_relaxing": "CoSi, CoSi at 0.9 Å, CoSi at 2.2 Å", "on_the_relaxed_bare_face": "each element's outermost atom lies at a depth of 0.0 Å for Si and 0.1 Å for Co", "note": "The lattice lengths are the unstrained crystal's, and the bare levels the strained film's.", "bare_work_function_eV": 4.64}, "fit": "1 cell of CoSi(100) on 1 of Mg₃NF₃(100), with [001] along [010], in 17.5 Å² and 59 atoms; the film is strained by −4.5% and −4.5% in the plane and +4.3% along its normal", "values": {"electron_barrier_eV": 2.34, "hole_barrier_eV": 3.14, "work_of_separation_J_per_m2": 1.71, "shortest_distance_across_A": 2.12, "interface_dipole_eV": 1.74}, "standard_errors": {}, "definitions": {"electron_barrier_eV": "The substrate's conduction edge less the Fermi level.", "hole_barrier_eV": "The Fermi level less the substrate's valence edge.", "work_of_separation_J_per_m2": "The energy to part the interface into two relaxed slabs, with the film still strained.", "shortest_distance_across_A": "The shortest distance between an atom of the substrate and one of the film.", "interface_dipole_eV": "How far joining raises the film's levels against the substrate's, from where a common vacuum level puts them."}, "search": ["the learned potential PET-MAD, with D3's dispersion, relaxed 32 placings of 2 pairs of endings, and has a work of separation of 1.99 J/m² for this one", "Mg₃NF₃ ends, before relaxing and in one cell of its face, in Mg₂NF, MgF₂ at 2.1 Å", "CoSi ends, before relaxing and in one cell of its face, in CoSi, CoSi at 0.9 Å, CoSi at 2.2 Å", "CoSi is chiral, and the search may have laid it in either hand"], "other_endings": ["in the same DFT with Mg₃NF₃ ending in MgF₂, Mg₂NF at 2.1 Å, which ranks 0.91 J/m² behind: electron barrier 3.19 eV, hole barrier 2.29 eV, dipole +1.62 eV and work of separation 0.81 J/m², with a bare ionisation energy of 5.32 eV for Mg₃NF₃ and Co–F nearest across (its joined cell's furthest atom, of Si, moved 0.11 Å)"], "bonding": "shortest distance across 2.12 Å (Co–N, the film's atom first); contacts within 1.17 times their covalent radii and 0.7 Å of both atoms' shortest: Co–N 5.7 per nm² at 2.12 Å, Co–Mg 5.7 per nm² at 2.72 Å, Si–Mg 5.7 per nm² at 2.73 Å", "structure": {"cell_A": [[4.181, 0.0, 0.0], [0.0, 4.181, 0.0], [0.0, 0.0, 48.0]], "symbols": "Mg F F Mg Mg N F Mg F F Mg Mg N F Mg F F Mg Mg N F Mg F F Mg Mg N F Mg F F Mg Mg N F Co Si Si Co Co Si Si Co Co Si Si Co Co Si Si Co Co Si Si Co Co Si Si Co", "substrate_atoms": 35, "positions_from_the_learned_potential_A": [[2.09, 2.09, 7.4], [2.08, 4.18, 7.33], [4.18, 2.09, 7.33], [4.18, 2.09, 9.43], [2.09, 4.18, 9.43], [2.09, 2.09, 9.45], [4.18, 4.18, 9.46], [2.09, 2.09, 11.54], [2.09, 4.18, 11.54], [4.18, 2.09, 11.54], [0.0, 2.09, 13.64], [2.09, 0.0, 13.64], [2.09, 2.09, 13.64], [0.0, 0.0, 13.64], [2.09, 2.09, 15.73], [2.09, 0.0, 15.73], [0.0, 2.09, 15.73], [0.0, 2.09, 17.82], [2.09, 0.0, 17.82], [2.09, 2.09, 17.82], [0.0, 0.0, 17.82], [2.09, 2.09, 19.91], [2.09, 0.0, 19.91], [0.0, 2.09, 19.91], [0.0, 2.09, 22.01], [2.09, 0.0, 22.0], [2.09, 2.09, 22.01], [0.0, 0.0, 22.02], [2.1, 2.09, 24.1], [2.09, 0.0, 24.11], [0.0, 2.09, 24.11], [4.17, 2.1, 26.23], [2.03, 0.0, 26.2], [2.07, 2.09, 26.2], [0.01, 0.01, 26.0], [0.28, 1.18, 40.6], [1.1, 3.27, 40.67], [2.37, 1.23, 39.93], [3.21, 3.29, 39.69], [1.16, 4.15, 38.39], [0.31, 2.01, 38.42], [3.22, 4.11, 37.55], [2.36, 2.06, 37.47], [0.28, 1.2, 36.18], [1.12, 3.33, 36.13], [2.39, 1.24, 35.29], [3.25, 3.28, 35.23], [1.16, 4.15, 33.91], [0.31, 2.02, 33.85], [3.22, 4.11, 33.03], [2.37, 2.06, 32.97], [0.27, 1.19, 31.67], [1.12, 3.32, 31.6], [2.4, 1.25, 30.76], [3.25, 3.26, 30.71], [1.14, 0.0, 29.45], [0.3, 2.07, 29.16], [3.23, 0.02, 28.63], [2.39, 2.14, 28.27]], "relaxed_positions_A": [[2.09, 2.09, 7.4], [2.08, 4.18, 7.33], [4.18, 2.09, 7.33], [4.18, 2.09, 9.43], [2.09, 4.18, 9.43], [2.09, 2.09, 9.45], [4.18, 4.18, 9.46], [2.09, 2.09, 11.54], [2.09, 4.18, 11.54], [4.18, 2.09, 11.54], [0.0, 2.09, 13.64], [2.09, 0.0, 13.64], [2.09, 2.09, 13.64], [0.0, 0.0, 13.64], [2.09, 2.09, 15.73], [2.09, 0.0, 15.73], [0.0, 2.09, 15.73], [0.0, 2.09, 17.82], [2.09, 0.0, 17.82], [2.09, 2.09, 17.82], [0.0, 0.0, 17.82], [2.09, 2.09, 19.91], [2.09, 0.0, 19.91], [0.0, 2.09, 19.91], [0.0, 2.09, 22.01], [2.09, 0.0, 22.01], [2.09, 2.09, 22.01], [0.0, 0.0, 22.01], [2.09, 2.09, 24.1], [2.08, 0.0, 24.1], [0.0, 2.1, 24.11], [4.16, 2.1, 26.22], [2.03, 0.0, 26.2], [2.07, 2.09, 26.2], [-0.01, 0.01, 26.0], [0.28, 1.16, 40.67], [1.09, 3.26, 40.74], [2.36, 1.21, 40.0], [3.2, 3.27, 39.76], [1.15, 4.13, 38.46], [0.31, 1.99, 38.49], [3.21, 4.1, 37.62], [2.36, 2.04, 37.54], [0.27, 1.18, 36.25], [1.12, 3.32, 36.2], [2.39, 1.22, 35.37], [3.24, 3.27, 35.31], [1.16, 4.13, 33.98], [0.3, 2.0, 33.93], [3.22, 4.09, 33.09], [2.37, 2.04, 33.02], [0.26, 1.18, 31.7], [1.12, 3.31, 31.65], [2.39, 1.24, 30.81], [3.24, 3.26, 30.73], [1.14, -0.0, 29.47], [0.33, 2.06, 29.22], [3.23, 0.01, 28.65], [2.4, 2.12, 28.3]], "largest_force_eV_per_A": 0.068}, "run_times": ["structure search with the learned potential PET-MAD and D3 (59 atoms): 139 s on 16 vCPUs (AMD EPYC).", "r²SCAN+rVV10 potentials and edges of a bulk crystal in our DFT code (7 atoms): 17 s on 16 vCPUs (Intel Xeon).", "HSE06 band edges of a bulk crystal in our DFT code (7 atoms): 4 s on 16 vCPUs (Intel Xeon).", "r²SCAN+rVV10 relaxation of a slab in our DFT code, 5 runs (24 to 59 atoms): 22 to 129 s each on 16 vCPUs (AMD EPYC, Intel Xeon).", "r²SCAN+rVV10 single point of a slab in our DFT code, 5 runs (24 to 59 atoms): 19 to 162 s each on 16 vCPUs (AMD EPYC, Intel Xeon)."]}